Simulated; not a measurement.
{"material": "amorphous As₁₀Sb₉Se₈₁", "family": "chalcogenide glasses", "design": {"Ge": 0, "As": 10, "Sb": 9, "Si": 0, "Ga": 0, "chalcogens": {"Se": 100}}, "nominal_atomic_percent": {"As": 10, "Sb": 9, "Se": 81.0}, "method": "One small cell of this glass. Two learned potentials were used, both NEPs fitted to r²SCAN-D3. The second is the first, fitted further with 1,739 structures of Sb with S, Se or Te. The second quenched this cell from the melt, at the density of its own larger glasses. The first's quench, which is also among the runs, only gave the glass's own record its density. r²SCAN-D3 in the DFT code relaxed the atoms without spin, with the volume held, and HSE06 was run on the result. A gap lies between a cell's highest filled and lowest empty levels at Γ. The gap without tail states leaves about four orbitals per hundred atoms out of each band. The formation energy is from the elements' crystals, with no correction. The quench is many orders of magnitude faster than any real melt's, and the glass has no hydrogen or pores, so a deposited film may be denser or lighter. This composition may crystallise or unmix when it is really melted. The potentials' structures are approximate, which can leave the gaps a little too narrow, and the second's haven't been compared with measurements. No glass with Sb and without Ge was compared with measurements.", "check_against_measurements": "None of these values has been checked against measurements.", "atoms_in_the_cell": {"As": 9, "Sb": 7, "Se": 67}, "shows_crystalline_order": false, "formation_energy_ev_per_atom": 0.003, "r2scan_gap_ev": null, "r2scan_gap_without_tail_states_ev": 1.631, "hse06_gap_ev": null, "hse06_gap_without_tail_states_ev": 2.191, "relaxation": {"converged": true, "largest_force_left_ev_per_angstrom": 0.045}, "structure_from_the_learned_potential": {"cubic_cell_side_angstrom": 13.736, "positions_angstrom": {"As": [[9.867, 5.351, 1.06], [7.953, 8.639, 1.809], [10.363, 0.158, 11.244], [6.94, 3.902, 8.318], [8.786, 1.702, 0.372], [3.437, 7.098, 9.266], [0.035, 0.563, 10.412], [11.102, 12.346, 4.403], [9.746, 7.793, 9.22]], "Sb": [[4.97, 4.354, 12.661], [7.41, 11.625, 4.011], [3.634, 7.258, 0.462], [10.848, 11.729, 8.183], [3.608, 12.537, 5.019], [12.12, 5.148, 10.798], [8.075, 2.029, 5.348]], "Se": [[3.86, 6.377, 5.545], [0.961, 0.619, 8.163], [8.804, 1.948, 11.703], [1.065, 2.593, 11.332], [1.492, 12.055, 8.111], [6.006, 6.63, 13.382], [13.334, 11.838, 1.75], [10.309, 8.779, 13.291], [11.076, 5.931, 8.525], [11.568, 11.97, 0.206], [2.395, 2.684, 1.207], [3.364, 13.585, 12.808], [9.282, 13.246, 3.085], [2.688, 5.642, 12.404], [8.594, 10.686, 7.302], [8.266, 5.952, 4.253], [1.431, 10.129, 13.396], [11.695, 3.856, 0.477], [0.608, 10.857, 11.354], [10.265, 2.632, 4.051], [0.549, 4.148, 9.662], [6.747, 4.274, 4.932], [5.101, 6.79, 7.503], [12.335, 9.964, 6.937], [11.086, 7.696, 3.867], [5.503, 10.171, 8.711], [7.483, 7.022, 9.789], [3.3, 9.54, 9.16], [12.801, 9.222, 10.608], [3.667, 9.517, 12.879], [5.479, 0.825, 12.427], [11.079, 4.519, 5.169], [9.244, 10.144, 11.692], [3.809, 2.467, 5.999], [6.058, 11.422, 10.644], [9.653, 6.59, 12.663], [13.254, 8.232, 3.156], [8.773, 2.439, 7.818], [2.84, 0.394, 1.285], [9.081, 8.423, 6.962], [9.815, 9.543, 3.115], [13.62, 7.253, 11.505], [4.8, 10.256, 5.623], [13.5, 6.978, 1.185], [5.641, 13.593, 3.852], [1.9, 7.567, 5.885], [7.922, 3.911, 0.855], [10.875, 13.642, 6.415], [12.9, 13.561, 3.313], [0.291, 2.405, 5.035], [4.049, 9.401, 3.532], [6.678, 0.465, 0.701], [11.872, 0.412, 13.131], [7.872, 4.798, 10.4], [2.197, 3.758, 4.853], [4.514, 3.669, 1.449], [2.667, 11.226, 2.953], [0.385, 11.268, 6.18], [6.658, 7.606, 3.618], [1.345, 6.79, 8.015], [6.866, 10.745, 1.632], [6.921, 9.78, 12.064], [12.741, 3.617, 6.603], [13.284, 4.774, 1.953], [5.344, 2.349, 9.341], [3.503, 3.25, 8.184], [11.657, 1.469, 9.672]]}}, "structure_relaxed_by_dft": {"cubic_cell_side_angstrom": 13.736, "positions_angstrom": {"As": [[9.798, 5.492, 1.217], [7.878, 8.146, 2.328], [10.079, 0.438, 11.327], [6.863, 4.09, 8.12], [9.207, 1.908, 0.622], [3.938, 7.495, 9.262], [13.562, 0.257, 10.421], [10.925, 12.152, 4.455], [9.967, 7.537, 9.644]], "Sb": [[5.163, 4.661, 13.168], [7.126, 11.455, 4.12], [3.191, 7.488, 0.342], [11.078, 11.714, 8.14], [3.265, 12.423, 4.156], [12.066, 4.818, 10.987], [8.009, 1.944, 5.515]], "Se": [[3.41, 6.574, 5.576], [1.206, 0.927, 8.562], [9.247, 2.596, 12.031], [0.496, 2.131, 11.775], [2.032, 12.567, 7.923], [5.748, 7.107, 0.125], [13.06, 11.642, 1.514], [9.605, 8.719, 13.316], [11.076, 5.632, 8.717], [11.221, 11.769, 0.099], [2.52, 2.684, 0.622], [4.252, 13.501, 12.595], [9.036, 13.151, 3.307], [2.855, 5.57, 12.339], [9.111, 10.329, 7.124], [8.196, 5.865, 5.124], [1.764, 10.872, 12.373], [11.745, 4.111, 0.607], [0.53, 10.168, 10.492], [10.189, 2.544, 4.18], [0.602, 3.814, 10.132], [6.599, 4.081, 4.891], [5.126, 7.001, 7.222], [12.944, 10.188, 7.054], [11.043, 7.874, 4.124], [5.796, 10.398, 8.307], [7.507, 7.163, 9.574], [3.573, 9.863, 8.836], [12.54, 8.97, 11.521], [3.619, 9.437, 12.417], [6.117, 1.115, 12.449], [11.193, 4.394, 5.169], [9.063, 10.082, 11.545], [3.769, 2.228, 5.688], [6.401, 11.913, 10.026], [9.192, 6.364, 12.742], [13.219, 8.306, 3.474], [8.824, 2.712, 7.869], [3.02, 0.427, 0.806], [10.282, 8.306, 7.378], [9.761, 9.526, 3.018], [13.492, 6.858, 11.916], [4.199, 10.201, 5.187], [13.297, 7.466, 1.257], [5.574, 13.422, 3.502], [1.597, 7.686, 6.529], [7.963, 3.932, 1.289], [11.035, 13.608, 6.396], [12.64, 13.277, 3.163], [0.152, 1.954, 5.15], [3.13, 8.962, 3.446], [7.552, 0.193, 0.415], [11.708, 0.246, 13.093], [7.331, 4.972, 10.339], [2.077, 3.061, 4.351], [4.219, 3.851, 1.773], [2.669, 10.941, 2.099], [0.634, 11.833, 6.177], [6.877, 7.695, 4.493], [1.708, 6.75, 8.655], [6.664, 10.165, 1.885], [6.777, 10.714, 11.963], [12.799, 3.395, 6.614], [13.391, 5.173, 1.877], [5.236, 2.404, 8.818], [3.502, 3.487, 7.728], [11.528, 1.243, 9.541]]}}, "notes_on_the_results": {"why_null": "Values of r2scan_gap_ev and hse06_gap_ev that aren't known to be sound are left out."}, "run_times": ["the first learned potential's quench at 0.5 K/ps in LAMMPS, 4 melts to a run, 4 runs (400 atoms): 5,677 to 6,202 s each on 4 vCPUs (AMD EPYC).", "the second learned potential's quench at 0.5 K/ps in LAMMPS, 16 melts to a run: 6,917 s on 16 vCPUs (AMD EPYC).", "the second learned potential's quench of small cells in LAMMPS, 6 cells to a run: 136 s on 8 vCPUs (AMD EPYC).", "r²SCAN-D3 relaxation of the atoms in the DFT code, 6 cells to a run: 318 s on 16 vCPUs (AMD EPYC).", "HSE06 single point, 6 cells to a run: 268 s on 16 vCPUs (Intel Xeon).", "r²SCAN-D3 single point, 6 cells to a run: 183 s on 16 vCPUs (Intel Xeon)."]}